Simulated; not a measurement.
{"series": "The 180° wall on (010), with the tetragonal pattern reversed and the polar layers in register, which is locally Pbca, moving so that the threefold oxygens pass through the cations' plane, into the next tetrahedron along c, in ZrO₂ alloyed with Ti, in arrangement 1", "what_changes": "the share of its Zr that is replaced", "about": "These values are gathered from the members' own records, and the series may have further members that aren't given here. A pair of members is compared in the methods that have both. The methods disagree on it if two put it in opposite orders, each by more than any stated margin, and it's otherwise too close to tell if one is within that margin. Signs are counted likewise. A percentage is null where the mean size is within the margin. Agreement between methods doesn't show that they're right.", "quantities": [{"quantity": "the wall's energy, in mJ/m²", "methods_and_checks": ["Plane-wave PAW DFT at 0 K in the DFT code. The structures are r²SCAN+rVV10's, and the other methods are single points on those, scaled to their own lattices. No directly measured wall energy was found to check these against."], "members": [{"member": "7.1%", "r²SCAN+rVV10": -14.0, "r²SCAN": -1.0, "PBEsol": -9.0, "LDA": -21.0, "HSE06": 8.0}, {"member": "12.5%", "r²SCAN+rVV10": -2.0, "r²SCAN": 12.0, "PBEsol": 1.0, "LDA": -12.0, "HSE06": 22.0}, {"member": "17.9%", "r²SCAN+rVV10": 15.0, "r²SCAN": 31.0, "PBEsol": 15.0, "LDA": -1.0, "HSE06": 40.0}, {"member": "25.0%", "r²SCAN+rVV10": 35.0, "r²SCAN": 57.0, "PBEsol": 24.0, "LDA": -1.0, "HSE06": 72.0}], "agreement": {"margin": 10.0, "all methods": {"on_each_member's_sign": {"agree": 0, "disagree": 1, "too_close_to_tell": 3}, "on_each_pair's_order": {"agree": 4, "disagree": 0, "too_close_to_tell": 2}}, "r²SCAN against r²SCAN+rVV10": {"on_each_member's_sign": {"agree": 2, "disagree": 0, "too_close_to_tell": 2}, "on_each_pair's_order": {"agree": 6, "disagree": 0}, "mean_difference": 16.2, "mean_absolute_difference_as_percent_of_the_mean_size": 98.5, "mean_absolute_difference_in_changes_between_members_as_percent_of_their_mean_size": 17.7}, "PBEsol against r²SCAN+rVV10": {"on_each_member's_sign": {"agree": 2, "disagree": 0, "too_close_to_tell": 2}, "on_each_pair's_order": {"agree": 4, "disagree": 0, "too_close_to_tell": 2}, "mean_difference": -0.75, "mean_absolute_difference_as_percent_of_the_mean_size": 28.8, "mean_absolute_difference_in_changes_between_members_as_percent_of_their_mean_size": 31.1}, "LDA against r²SCAN+rVV10": {"on_each_member's_sign": {"agree": 1, "disagree": 0, "too_close_to_tell": 3}, "on_each_pair's_order": {"agree": 4, "disagree": 0, "too_close_to_tell": 2}, "mean_difference": -17.2, "mean_absolute_difference_as_percent_of_the_mean_size": 104.5, "mean_absolute_difference_in_changes_between_members_as_percent_of_their_mean_size": 56.7}, "HSE06 against r²SCAN+rVV10": {"on_each_member's_sign": {"agree": 2, "disagree": 0, "too_close_to_tell": 2}, "on_each_pair's_order": {"agree": 6, "disagree": 0}, "mean_difference": 27.0, "mean_absolute_difference_as_percent_of_the_mean_size": 163.6, "mean_absolute_difference_in_changes_between_members_as_percent_of_their_mean_size": 28.0}}}, {"quantity": "the mean barrier to one step of the wall, in mJ/m²", "methods_and_checks": ["Plane-wave PAW DFT at 0 K in the DFT code. The structures are r²SCAN+rVV10's, and the other methods are single points on those, scaled to their own lattices. These barriers are for a periodic cell, and none has been checked against a measurement. In AlN eight defects' effects on one changed by 100% of their mean size, on average, in a cell of twice the area."], "members": [{"member": "7.1%", "r²SCAN+rVV10": 190.0, "r²SCAN": 200.0, "PBEsol": 188.0, "LDA": 199.0, "HSE06": 226.0}, {"member": "12.5%", "r²SCAN+rVV10": 173.0, "r²SCAN": 183.0, "PBEsol": 170.0, "LDA": 180.0, "HSE06": 207.0}, {"member": "17.9%", "r²SCAN+rVV10": 198.0, "r²SCAN": 220.0, "PBEsol": 188.0, "LDA": 183.0, "HSE06": 255.0}, {"member": "25.0%", "r²SCAN+rVV10": 214.0, "r²SCAN": 245.0, "PBEsol": 197.0, "LDA": 180.0, "HSE06": 292.0}], "agreement": {"margin": 10.0, "all methods": {"on_each_member's_sign": {"agree": 4, "disagree": 0}, "on_each_pair's_order": {"agree": 1, "disagree": 2, "too_close_to_tell": 3}}, "r²SCAN against r²SCAN+rVV10": {"on_each_member's_sign": {"agree": 4, "disagree": 0}, "on_each_pair's_order": {"agree": 5, "disagree": 0, "too_close_to_tell": 1}, "mean_difference": 18.2, "mean_absolute_difference_as_percent_of_the_mean_size": 9.4, "mean_absolute_difference_in_changes_between_members_as_percent_of_their_mean_size": 57.3}, "PBEsol against r²SCAN+rVV10": {"on_each_member's_sign": {"agree": 4, "disagree": 0}, "on_each_pair's_order": {"agree": 3, "disagree": 0, "too_close_to_tell": 3}, "mean_difference": -8.0, "mean_absolute_difference_as_percent_of_the_mean_size": 4.1, "mean_absolute_difference_in_changes_between_members_as_percent_of_their_mean_size": 39.7}, "LDA against r²SCAN+rVV10": {"on_each_member's_sign": {"agree": 4, "disagree": 0}, "on_each_pair's_order": {"agree": 1, "disagree": 1, "too_close_to_tell": 4}, "mean_difference": -8.25, "mean_absolute_difference_as_percent_of_the_mean_size": 8.4, "mean_absolute_difference_in_changes_between_members_as_percent_of_their_mean_size": 115.3}, "HSE06 against r²SCAN+rVV10": {"on_each_member's_sign": {"agree": 4, "disagree": 0}, "on_each_pair's_order": {"agree": 5, "disagree": 0, "too_close_to_tell": 1}, "mean_difference": 51.2, "mean_absolute_difference_as_percent_of_the_mean_size": 26.5, "mean_absolute_difference_in_changes_between_members_as_percent_of_their_mean_size": 116.8}}}]}